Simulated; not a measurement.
{"series": "Crystals of F and Ti", "what_changes": "the composition, and with it the structure", "about": "These values are gathered from the members' own records, and the series may have further members that aren't given here. A pair of members is compared in the methods that have both. The methods disagree on it if two put it in opposite orders, each by more than any stated margin, and it's otherwise too close to tell if one is within that margin. Signs are counted likewise. A percentage is null where the mean size is within the margin. Agreement between methods doesn't show that they're right.", "quantities": [{"quantity": "the static energy of formation from the elements, in eV an atom", "methods_and_checks": ["Plane-wave PAW DFT, with no Hubbard U or spin–orbit coupling. rev-vdW-DF2 made the structures, and the other functionals are single points on those. Each energy had a search for lower electronic states, and is extrapolated to no smearing. optB88-vdW is close kin to rev-vdW-DF2, so their agreement shows little, and RPBE has no dispersion, which leaves layered and molecular crystals strained or unbound. F is counted from the free molecule. This sort of solid hasn't been checked against measurements here."], "members": [{"member": "TiF4 in Pnma (62)", "rev-vdW-DF2": -3.446, "r²SCAN+rVV10": -3.655, "optB88-vdW": -3.522, "RPBE": -3.267}, {"member": "TiF3 in Pm-3m (221)", "rev-vdW-DF2": -3.431, "r²SCAN+rVV10": -3.67, "optB88-vdW": -3.519, "RPBE": -3.249}, {"member": "TiF2 in Fm-3m (225)", "rev-vdW-DF2": -2.844, "r²SCAN+rVV10": -3.272, "optB88-vdW": -2.98, "RPBE": -2.592}], "agreement": {"margin": 0.01, "all methods": {"on_each_member's_sign": {"agree": 3, "disagree": 0}, "on_each_pair's_order": {"agree": 2, "disagree": 1}}, "r²SCAN+rVV10 against rev-vdW-DF2": {"on_each_member's_sign": {"agree": 3, "disagree": 0}, "on_each_pair's_order": {"agree": 2, "disagree": 1}, "mean_difference": -0.292, "mean_absolute_difference_as_percent_of_the_mean_size": 9.0, "mean_absolute_difference_in_changes_between_members_as_percent_of_their_mean_size": 36.4}, "optB88-vdW against rev-vdW-DF2": {"on_each_member's_sign": {"agree": 3, "disagree": 0}, "on_each_pair's_order": {"agree": 2, "disagree": 0, "too_close_to_tell": 1}, "mean_difference": -0.1, "mean_absolute_difference_as_percent_of_the_mean_size": 3.1, "mean_absolute_difference_in_changes_between_members_as_percent_of_their_mean_size": 10.0}, "RPBE against rev-vdW-DF2": {"on_each_member's_sign": {"agree": 3, "disagree": 0}, "on_each_pair's_order": {"agree": 3, "disagree": 0}, "mean_difference": 0.204, "mean_absolute_difference_as_percent_of_the_mean_size": 6.3, "mean_absolute_difference_in_changes_between_members_as_percent_of_their_mean_size": 12.1}}}]}